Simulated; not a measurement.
{"material": "amorphous Si₆₅La₂₉Al₆ oxide", "family": "silicate, aluminate and oxynitride glasses", "design": {"Al": 6, "Mg": 0, "Sr": 0, "La": 29, "Y": 0, "Sc": 0, "Ta": 0, "Ti": 0, "nitrogen": 0}, "nominal_atomic_percent": {"Si": 23.01, "La": 10.27, "Al": 2.12, "O": 64.6}, "method": "One small cell of this glass, which a learned potential quenched from the melt. r²SCAN in the DFT code relaxed the atoms without spin, in a cell whose volume the potential had set, and HSE06 was run on the result. A gap lies between a cell's highest filled and lowest empty levels at Γ, so tail and defect states count. The formation energy is from the elements' crystals and O₂ and N₂ molecules, with no correction. The quench is many orders of magnitude faster than any real melt's, and the glass has no hydrogen or pores, so a deposited film may be denser or lighter. This composition may crystallise or unmix when it is really melted.", "check_against_measurements": "None of these values has been checked against measurements.", "atoms_in_the_cell": {"Al": 2, "La": 8, "O": 51, "Si": 18}, "shows_crystalline_order": false, "formation_energy_ev_per_atom": -3.18, "r2scan_gap_ev": 4.587, "hse06_gap_ev": 5.982, "relaxation": {"converged": true, "steps": 7, "energy_change_ev": -0.101, "largest_force_left_ev_per_angstrom": 0.039}, "structure_from_the_learned_potential": {"cubic_cell_side_angstrom": 10.554, "positions_angstrom": {"Al": [[0.338, 9.868, 4.602], [5.469, 10.03, 1.087]], "La": [[4.051, 5.176, 1.733], [2.232, 1.979, 4.243], [6.03, 3.156, 3.869], [9.158, 6.689, 7.919], [3.83, 7.732, 9.253], [8.015, 2.91, 7.429], [4.01, 0.648, 7.613], [2.33, 9.252, 1.917]], "O": [[10.222, 0.89, 4.339], [9.349, 4.957, 6.312], [10.17, 2.357, 7.782], [1.415, 4.155, 8.498], [1.787, 3.775, 0.546], [2.007, 1.219, 1.536], [9.318, 8.076, 10.382], [5.957, 5.783, 3.056], [4.17, 8.984, 0.586], [7.412, 5.147, 8.565], [7.691, 8.825, 6.995], [5.468, 9.391, 8.38], [7.648, 7.225, 4.764], [5.768, 3.287, 1.48], [0.185, 5.905, 10.039], [2.756, 9.167, 7.537], [1.892, 7.65, 5.469], [10.311, 2.324, 0.559], [8.054, 9.946, 9.2], [2.931, 6.892, 3.045], [6.66, 0.896, 7.477], [5.408, 0.977, 0.118], [3.843, 5.996, 5.436], [10.395, 6.054, 4.056], [2.207, 2.11, 6.864], [10.097, 8.706, 3.606], [4.774, 5.416, 7.967], [1.925, 10.25, 3.945], [7.767, 2.176, 0.07], [8.571, 2.038, 2.572], [0.693, 7.405, 7.785], [4.113, 8.589, 4.531], [9.202, 0.01, 0.91], [6.35, 9.525, 4.958], [3.761, 3.421, 3.477], [0.375, 9.563, 6.295], [1.489, 8.401, 10.353], [4.352, 0.707, 5.219], [5.465, 5.896, 10.386], [2.779, 5.865, 10.216], [5.01, 10.411, 2.777], [5.97, 4.395, 5.89], [8.12, 4.797, 3.948], [8.487, 6.868, 2.419], [8.006, 2.262, 5.102], [5.749, 3.325, 9.379], [1.743, 1.734, 9.412], [6.986, 9.175, 0.926], [10.262, 3.402, 4.252], [0.432, 7.194, 1.747], [5.832, 7.161, 6.491]], "Si": [[5.89, 4.986, 9.147], [6.829, 8.203, 5.737], [1.535, 4.915, 9.92], [5.133, 5.668, 6.371], [6.946, 9.957, 8.026], [9.581, 4.827, 4.73], [4.901, 9.994, 4.342], [9.969, 7.236, 3.015], [0.266, 7.44, 0.143], [3.184, 7.247, 4.593], [1.175, 2.567, 8.054], [8.962, 1.617, 1.033], [7.425, 6.221, 3.468], [6.125, 2.422, 0.184], [1.438, 8.476, 6.826], [8.347, 9.404, 0.136], [9.23, 2.09, 4.09], [1.376, 2.165, 0.419]]}}, "structure_relaxed_by_dft": {"cubic_cell_side_angstrom": 10.554, "positions_angstrom": {"Al": [[0.363, 9.873, 4.647], [5.443, 10.033, 1.046]], "La": [[4.074, 5.197, 1.746], [2.217, 1.99, 4.201], [5.999, 3.12, 3.881], [9.207, 6.696, 7.805], [3.793, 7.715, 9.239], [8.021, 2.912, 7.432], [4.035, 0.619, 7.562], [2.276, 9.269, 1.919]], "O": [[10.249, 0.901, 4.391], [9.343, 4.926, 6.275], [10.173, 2.386, 7.799], [1.438, 4.149, 8.53], [1.76, 3.783, 0.577], [1.967, 1.259, 1.597], [9.306, 8.072, 10.358], [5.936, 5.894, 3.108], [4.118, 9.009, 0.546], [7.433, 5.166, 8.528], [7.686, 8.802, 6.993], [5.479, 9.356, 8.392], [7.722, 7.224, 4.805], [5.766, 3.301, 1.49], [0.172, 5.906, 10.03], [2.77, 9.153, 7.51], [1.884, 7.656, 5.445], [10.28, 2.329, 0.593], [8.064, 9.975, 9.177], [2.938, 6.921, 3.047], [6.64, 0.875, 7.468], [5.387, 0.997, 0.112], [3.837, 5.981, 5.433], [10.383, 6.065, 4.063], [2.215, 2.098, 6.904], [10.164, 8.712, 3.61], [4.798, 5.423, 7.958], [1.946, 10.267, 3.983], [7.75, 2.128, 0.107], [8.563, 1.963, 2.606], [0.776, 7.347, 7.788], [4.114, 8.594, 4.583], [9.221, 10.538, 0.903], [6.365, 9.519, 4.929], [3.779, 3.44, 3.475], [0.339, 9.508, 6.337], [1.468, 8.398, 10.346], [4.391, 0.73, 5.165], [5.484, 5.904, 10.378], [2.77, 5.87, 10.257], [4.993, 10.373, 2.755], [5.971, 4.371, 5.89], [8.108, 4.806, 3.905], [8.474, 6.928, 2.437], [8.01, 2.272, 5.122], [5.799, 3.342, 9.387], [1.702, 1.733, 9.457], [6.971, 9.194, 0.878], [10.251, 3.4, 4.213], [0.411, 7.198, 1.737], [5.823, 7.151, 6.436]], "Si": [[5.926, 5.008, 9.139], [6.825, 8.199, 5.725], [1.53, 4.923, 9.944], [5.133, 5.654, 6.356], [6.94, 9.941, 8.021], [9.562, 4.818, 4.69], [4.907, 9.977, 4.32], [9.972, 7.254, 3.021], [0.249, 7.435, 0.133], [3.196, 7.246, 4.6], [1.185, 2.562, 8.081], [8.949, 1.585, 1.057], [7.425, 6.252, 3.483], [6.123, 2.431, 0.196], [1.452, 8.453, 6.821], [8.348, 9.405, 0.112], [9.233, 2.069, 4.11], [1.343, 2.177, 0.456]]}}, "run_times": ["a learned potential's quench at 7 K/ps in LAMMPS, 4 melts to a run, 4 runs (401 atoms): 2,984 to 4,747 s each on 4 vCPUs (AMD EPYC).", "a learned potential's quench of 6 small cells in LAMMPS (79 atoms): 210 s on 4 vCPUs (AMD EPYC).", "r²SCAN relaxation, 6 runs (79 to 82 atoms): 27 to 75 s each on 16 vCPUs (AMD EPYC, Intel Xeon).", "r²SCAN single point, 6 runs (79 to 82 atoms): 8 to 18 s each on 16 vCPUs (AMD EPYC, Intel Xeon).", "HSE06 single point, 6 runs (79 to 82 atoms): 19 to 38 s each on 16 vCPUs (AMD EPYC, Intel Xeon)."]}